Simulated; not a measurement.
{"material": "P6₃/mcm Zr₅Al₃C(10-10) on Pa-3 FeS₂(100)", "family": "metals on semiconductors and insulators", "design": {"substrate": "FeS2", "film": "Zr5Al3C", "fit": 1}, "method": "One abrupt interface between two stoichiometric slabs in vacuum, at 0 K, with the film strained to the substrate. Indices are on the axes of each space group's standard setting. Each crystal was relaxed beforehand in r²SCAN+rVV10 in VASP. The learned potential PET-MAD ranked its faces and endings, and with D3 chose the arrangement, and but for magnetic metals and some other magnets set the film's thinning and inner displacements and each slab's far face, which DFT holds as they are. r²SCAN+rVV10 in our DFT code (PAW, 480 eV, dipole correction) relaxed up to 6 Å on each side of the interface, and the same atoms of each slab alone, for up to three pairs of endings. The values are those of the pair with the highest work of separation less the cost of its two cuts, which is the potential's less what the bare slabs gain in DFT. Band edges are those of the unstrained bulk crystals in HSE06, plus any spin–orbit shift from r²SCAN in VASP, lined up by the atoms' potentials in each slab's middle, and followed to the interface along any field there.", "check_against_measurements": {"summary": "The barriers were compared with published measurements on 249 pairs, whatever face was measured and with a pair's two barriers related by its measured gap, and were 0.45 eV off for electrons and 0.53 for holes (root mean square), with the largest misses on wide gaps. Their differences between two substrates under one metal beat predicting none, though for electrons only narrowly without the gaps of over 5 eV, but those between two metals on one substrate didn't: they were 0.44 eV off against 0.38, though 70% of those measured at 0.2 eV or more had the right sign. The works were compared with those of 62 pairs, mostly from liquid drops on ceramics or glass and then raised by 28% (the median by which the solid metals' calculated surface energies exceed their liquids' measured surface tensions), and were 0.76 J/m² too high on average, most of all on nitrides, SiC and diamond, and their differences were worse than predicting none (1.04 against 0.54 J/m²). The dipole is unchecked. Where two metals' barriers were calculated to differ by 0.65 eV or more, the measured difference was typically a third of that, so a ranking of metals is the calculation's, and may not hold in real contacts. The 25 electron barriers that were calculated at 0.6 eV or less, with 1.5 eV or more for holes, were 0.5 eV too low on average. About a fifth of the library was added after this comparison: most of its magnets, ordered alloys and semimetals, every crystal of over 24 atoms, and those with Pr, Nd or a noble gas. Eleven electron barriers with those metals, seven of them Cr's, were then 0.77 eV off, or 0.43 without Cr on BN, which was 2.2 eV too low. Three more were stopped unfinished.", "properties": {"electron barrier": {"bar": "missed, with an error in a change of substrate of 0.63 eV, against a bar of 0.40 and 1.31 for predicting no change", "least_change_taken_as_resolved": "0.65 eV"}, "hole barrier": {"bar": "missed, with an error in a change of substrate of 0.80 eV, against a bar of 0.40 and 1.71 for predicting no change", "least_change_taken_as_resolved": "0.8 eV"}}, "failed": {"a barrier's change between two metals on one substrate": "an error of 0.44 eV, against a bar of 0.40 and 0.38 for predicting no change", "work of separation": "an error in a change of 1.04 J/m², against a bar of 0.45 and 0.54 for predicting no change"}}, "known_limit": "Against measurements of liquid metals on crystals with a gap, this method's works of separation did worse than predicting no change. They are those of ideal, clean faces, and can be many times the measured ones, above all on diamond, SiC and nitrides.", "warnings": ["Nothing tests how far the two crystals would react in time, or whether this interface could be grown. Other faces, endings or oxygen contents can give very different values."], "caution": "Some of these results are doubtful; see the notes after them.", "substrate": {"formula": "FeS2", "space_group": "Pa-3", "lattice_lengths_A": [5.389, 5.389, 5.389], "face": "(100)", "cells_in_the_ending": 1, "outer_planes_before_relaxing": "S₂, Fe₂ at 0.6 Å, S₂ at 1.2 Å, S₂ at 2.7 Å", "on_the_relaxed_bare_face": "each element's outermost atom lies at a depth of 0.0 Å for S and 0.7 Å for Fe", "hse06_gap_eV": 2.24, "r2scan_rvv10_gap_without_spin_orbit_coupling_eV": 0.92, "spin_orbit_coupling_included": false, "bare_ionisation_energy_eV": 6.45, "bare_electron_affinity_eV": 4.21}, "film": {"formula": "Zr5Al3C", "space_group": "P6_3/mcm", "lattice_lengths_A": [8.297, 8.297, 5.617], "face": "(10-10)", "cells_in_the_ending": 1, "outer_planes_before_relaxing": "Al₂, Zr₂ at 0.5 Å, Zr₂ at 1.3 Å, Zr₂Al₂C₂ at 2.9 Å", "on_the_relaxed_bare_face": "each element's outermost atom lies at a depth of 0.0 Å for Al, 0.5 Å for Zr and 3.0 Å for C", "note": "The lattice lengths are the unstrained crystal's, and the bare levels the strained film's.", "bare_work_function_eV": 4.58}, "fit": "2 cells of Zr₅Al₃C(10-10) on 3 of FeS₂(100), with [0001] along [010], in 87.1 Å² and 234 atoms; the film is strained by −2.6% and −4.0% in the plane and +2.3% along its normal", "values": {"electron_barrier_eV": 0.29, "hole_barrier_eV": 1.95, "work_of_separation_J_per_m2": 2.52, "shortest_distance_across_A": 2.24, "interface_dipole_eV": 0.09}, "standard_errors": {"electron_barrier_eV": 0.2, "hole_barrier_eV": 0.2, "interface_dipole_eV": 0.2}, "definitions": {"electron_barrier_eV": "The substrate's conduction edge less the Fermi level.", "hole_barrier_eV": "The Fermi level less the substrate's valence edge.", "work_of_separation_J_per_m2": "The energy to part the interface into two relaxed slabs, with the film still strained.", "shortest_distance_across_A": "The shortest distance between an atom of the substrate and one of the film.", "interface_dipole_eV": "How far joining raises the film's levels against the substrate's, from where a common vacuum level puts them.", "standard_errors": "Rough allowances for tied endings, a field in a slab, charge in r²SCAN's bands or a semimetal's gap on the k-mesh. They aren't statistical, and leave out the method's own error."}, "search": ["the learned potential PET-MAD, with D3's dispersion, relaxed 32 placings, and has a work of separation of 2.83 J/m² for this one", "FeS₂ ends, before relaxing and in one cell of its face, in S₂, Fe₂ at 0.6 Å, S₂ at 1.2 Å, S₂ at 2.7 Å", "Zr₅Al₃C ends, before relaxing and in one cell of its face, in Al₂, Zr₂ at 0.5 Å, Zr₂ at 1.3 Å, Zr₂Al₂C₂ at 2.9 Å"], "other_endings": [], "bonding": "shortest distance across 2.24 Å (Al–S, the film's atom first); contacts within 1.17 times their covalent radii and 0.7 Å of both atoms' shortest: Al–S 6.9 per nm² at 2.24–2.44 Å, Zr–S 13.8 per nm² at 2.46–2.73 Å, Al–Fe 6.9 per nm² at 2.47–2.69 Å, Zr–Fe 4.6 per nm² at 2.70–2.87 Å", "structure": {"cell_A": [[5.389, 0.0, 0.0], [0.0, 16.168, 0.0], [0.0, 0.0, 50.4]], "symbols": "S S Fe Fe S S S S Fe Fe S S S S Fe Fe S S S S Fe Fe S S S S Fe Fe S S S S Fe Fe S S S S Fe Fe S S S S Fe Fe S S S S Fe Fe S S S S Fe Fe S S S S Fe Fe S S S S Fe Fe S S S S Fe Fe S S S S Fe Fe S S S S Fe Fe S S S S Fe Fe S S S S Fe Fe S S S S Fe Fe S S S S Fe Fe S S S S Fe Fe S S S S Fe Fe S S S S Fe Fe S S S S Fe Fe S S S S Fe Fe S S S S Fe Fe S S S S Fe Fe S S S S Fe Fe S S Al Al Zr Zr Zr Zr Zr Zr Al Al C C Zr Zr Zr Zr Al Al Al Al Zr Zr Zr Zr Zr Zr Al Al C C Zr Zr Zr Zr Al Al Al Al Zr Zr Zr Zr Zr Zr Al Al C C Zr Zr Zr Zr Al Al Al Al Zr Zr Zr Zr Zr Zr Al Al C C Zr Zr Zr Zr Al Al", "substrate_atoms": 162, "positions_from_the_learned_potential_A": [[3.34, 4.75, 6.63], [4.74, 2.06, 6.63], [5.34, 0.07, 7.35], [2.74, 2.76, 7.35], [2.06, 0.66, 7.77], [0.63, 3.36, 7.77], [3.32, 3.32, 9.3], [4.77, 0.63, 9.3], [5.38, 2.69, 9.91], [2.7, 16.16, 9.91], [2.07, 2.06, 10.53], [0.63, 4.76, 10.53], [3.31, 4.77, 11.97], [4.77, 2.08, 11.97], [0.0, 0.0, 12.59], [2.69, 2.69, 12.59], [2.08, 0.62, 13.21], [0.62, 3.31, 13.21], [3.31, 3.31, 14.67], [4.77, 0.62, 14.67], [0.0, 2.69, 15.29], [2.69, 0.0, 15.29], [2.08, 2.08, 15.9], [0.62, 4.77, 15.9], [3.31, 4.77, 17.36], [4.77, 2.08, 17.36], [0.0, 0.0, 17.98], [2.69, 2.69, 17.98], [2.08, 0.62, 18.6], [0.62, 3.31, 18.6], [3.31, 3.31, 20.06], [4.77, 0.62, 20.06], [0.0, 2.69, 20.67], [2.69, 0.0, 20.67], [2.08, 2.08, 21.29], [0.62, 4.77, 21.29], [3.31, 4.77, 22.75], [4.77, 2.08, 22.75], [0.0, 0.0, 23.37], [2.69, 2.69, 23.37], [2.08, 0.62, 23.99], [0.62, 3.31, 23.99], [3.35, 3.32, 25.4], [4.77, 0.62, 25.43], [0.06, 2.7, 26.07], [2.69, 16.16, 26.04], [2.11, 2.1, 26.63], [0.71, 4.78, 26.72], [3.56, 4.7, 28.04], [4.78, 1.98, 28.09], [5.36, 16.16, 28.71], [2.87, 2.74, 28.66], [1.98, 0.81, 29.12], [1.04, 3.64, 29.64], [3.34, 10.14, 6.63], [4.74, 7.45, 6.63], [5.34, 5.45, 7.35], [2.74, 8.15, 7.35], [2.06, 6.05, 7.77], [0.63, 8.75, 7.77], [3.32, 8.71, 9.3], [4.77, 6.02, 9.3], [5.38, 8.08, 9.91], [2.7, 5.38, 9.91], [2.07, 7.45, 10.53], [0.63, 10.15, 10.53], [3.31, 10.16, 11.97], [4.77, 7.46, 11.97], [0.0, 5.39, 12.59], [2.69, 8.08, 12.59], [2.08, 6.01, 13.21], [0.62, 8.7, 13.21], [3.31, 8.7, 14.67], [4.77, 6.01, 14.67], [0.0, 8.08, 15.29], [2.69, 5.39, 15.29], [2.08, 7.46, 15.9], [0.62, 10.16, 15.9], [3.31, 10.16, 17.36], [4.77, 7.46, 17.36], [0.0, 5.39, 17.98], [2.69, 8.08, 17.98], [2.08, 6.01, 18.6], [0.62, 8.7, 18.6], [3.31, 8.7, 20.06], [4.77, 6.01, 20.06], [0.0, 8.08, 20.67], [2.69, 5.39, 20.67], [2.08, 7.46, 21.29], [0.62, 10.16, 21.29], [3.31, 10.16, 22.75], [4.77, 7.46, 22.75], [0.0, 5.39, 23.37], [2.69, 8.08, 23.37], [2.08, 6.01, 23.99], [0.62, 8.7, 23.99], [3.31, 8.7, 25.44], [4.81, 6.01, 25.44], [5.39, 8.08, 26.04], [2.75, 5.4, 26.05], [2.08, 7.45, 26.66], [0.58, 10.19, 26.63], [3.3, 10.06, 28.1], [4.74, 7.42, 28.15], [0.14, 5.46, 28.8], [2.72, 8.07, 28.72], [2.13, 6.2, 29.56], [0.7, 8.89, 29.12], [3.34, 15.53, 6.63], [4.74, 12.84, 6.63], [5.34, 10.84, 7.35], [2.74, 13.54, 7.35], [2.06, 11.44, 7.77], [0.63, 14.14, 7.77], [3.32, 14.1, 9.3], [4.77, 11.41, 9.3], [5.38, 13.47, 9.91], [2.7, 10.77, 9.91], [2.07, 12.84, 10.53], [0.63, 15.54, 10.53], [3.31, 15.55, 11.97], [4.77, 12.85, 11.97], [0.0, 10.78, 12.59], [2.69, 13.47, 12.59], [2.08, 11.4, 13.21], [0.62, 14.09, 13.21], [3.31, 14.09, 14.67], [4.77, 11.4, 14.67], [0.0, 13.47, 15.29], [2.69, 10.78, 15.29], [2.08, 12.85, 15.9], [0.62, 15.55, 15.9], [3.31, 15.55, 17.36], [4.77, 12.85, 17.36], [0.0, 10.78, 17.98], [2.69, 13.47, 17.98], [2.08, 11.4, 18.6], [0.62, 14.09, 18.6], [3.31, 14.09, 20.06], [4.77, 11.4, 20.06], [0.0, 13.47, 20.67], [2.69, 10.78, 20.67], [2.08, 12.85, 21.29], [0.62, 15.55, 21.29], [3.31, 15.55, 22.75], [4.77, 12.85, 22.75], [0.0, 10.78, 23.37], [2.69, 13.47, 23.37], [2.08, 11.4, 23.99], [0.62, 14.09, 23.99], [3.27, 14.1, 25.44], [4.72, 11.41, 25.4], [5.33, 13.48, 26.05], [2.63, 10.79, 26.07], [1.98, 12.86, 26.72], [0.6, 15.53, 26.66], [3.34, 15.51, 28.15], [4.52, 12.79, 28.04], [5.21, 10.82, 28.67], [2.54, 13.55, 28.8], [1.64, 11.73, 29.64], [0.55, 14.3, 29.58], [4.05, 0.46, 43.77], [1.36, 3.54, 43.77], [0.03, 14.14, 43.3], [2.7, 14.12, 43.29], [1.36, 1.05, 42.41], [4.06, 2.95, 42.41], [4.06, 0.15, 40.81], [1.37, 3.85, 40.82], [4.06, 5.3, 40.85], [1.36, 14.88, 40.85], [0.01, 2.0, 40.79], [2.71, 2.0, 40.79], [4.06, 2.95, 39.16], [1.36, 1.06, 39.16], [0.01, 6.05, 38.39], [2.71, 6.05, 38.39], [1.36, 3.6, 37.9], [4.05, 0.41, 37.9], [4.06, 4.45, 36.42], [1.36, 15.73, 36.42], [0.01, 2.0, 35.94], [2.71, 2.01, 35.93], [1.29, 5.11, 35.14], [4.13, 15.07, 35.14], [3.91, 4.21, 33.44], [1.46, 16.01, 33.61], [4.13, 1.25, 33.46], [1.13, 2.8, 33.52], [5.29, 6.05, 33.53], [2.6, 6.06, 33.49], [4.21, 15.05, 31.85], [1.18, 5.13, 31.84], [5.11, 1.86, 30.77], [2.5, 2.17, 31.26], [1.52, 15.83, 30.98], [3.91, 4.46, 30.41], [4.05, 8.54, 43.77], [1.36, 11.62, 43.77], [0.03, 6.05, 43.3], [2.7, 6.04, 43.29], [1.36, 9.13, 42.41], [4.06, 11.04, 42.41], [4.06, 8.24, 40.81], [1.37, 11.94, 40.82], [4.06, 13.38, 40.85], [1.36, 6.79, 40.85], [0.01, 10.09, 40.79], [2.71, 10.09, 40.79], [4.06, 11.03, 39.16], [1.36, 9.14, 39.16], [0.01, 14.13, 38.39], [2.71, 14.13, 38.39], [1.36, 11.68, 37.9], [4.05, 8.49, 37.9], [4.06, 12.54, 36.42], [1.36, 7.64, 36.42], [0.01, 10.09, 35.94], [2.71, 10.09, 35.93], [1.43, 13.2, 35.14], [3.99, 6.99, 35.14], [4.2, 12.3, 33.44], [1.27, 7.92, 33.61], [3.98, 9.34, 33.46], [1.59, 10.88, 33.52], [0.13, 14.14, 33.49], [2.82, 14.14, 33.54], [3.92, 6.97, 31.85], [1.54, 13.21, 31.84], [0.21, 10.26, 31.25], [2.99, 9.96, 30.77], [1.23, 7.76, 30.98], [4.2, 12.55, 30.41]], "relaxed_positions_A": [[3.34, 4.75, 6.63], [4.74, 2.06, 6.63], [5.34, 0.07, 7.35], [2.74, 2.76, 7.35], [2.06, 0.66, 7.77], [0.63, 3.36, 7.77], [3.32, 3.32, 9.3], [4.77, 0.63, 9.3], [5.38, 2.69, 9.91], [2.7, 16.16, 9.91], [2.07, 2.06, 10.53], [0.63, 4.76, 10.53], [3.31, 4.77, 11.97], [4.77, 2.08, 11.97], [0.0, 0.0, 12.59], [2.69, 2.69, 12.59], [2.08, 0.62, 13.21], [0.62, 3.31, 13.21], [3.31, 3.31, 14.67], [4.77, 0.62, 14.67], [0.0, 2.69, 15.29], [2.69, 0.0, 15.29], [2.08, 2.08, 15.9], [0.62, 4.77, 15.9], [3.31, 4.77, 17.36], [4.77, 2.08, 17.36], [0.0, 0.0, 17.98], [2.69, 2.69, 17.98], [2.08, 0.62, 18.6], [0.62, 3.31, 18.6], [3.31, 3.31, 20.06], [4.77, 0.62, 20.06], [0.0, 2.69, 20.67], [2.69, 0.0, 20.67], [2.08, 2.08, 21.29], [0.62, 4.77, 21.29], [3.31, 4.77, 22.75], [4.77, 2.08, 22.75], [0.0, 0.0, 23.37], [2.69, 2.69, 23.37], [2.08, 0.62, 23.99], [0.62, 3.31, 23.99], [3.35, 3.31, 25.42], [4.78, 0.62, 25.43], [0.06, 2.7, 26.08], [2.71, 16.16, 26.05], [2.11, 2.09, 26.65], [0.7, 4.77, 26.72], [3.53, 4.7, 28.06], [4.79, 1.97, 28.13], [5.39, 16.15, 28.72], [2.88, 2.74, 28.69], [2.04, 0.79, 29.16], [1.03, 3.66, 29.69], [3.34, 10.14, 6.63], [4.74, 7.45, 6.63], [5.34, 5.45, 7.35], [2.74, 8.15, 7.35], [2.06, 6.05, 7.77], [0.63, 8.75, 7.77], [3.32, 8.71, 9.3], [4.77, 6.02, 9.3], [5.38, 8.08, 9.91], [2.7, 5.38, 9.91], [2.07, 7.45, 10.53], [0.63, 10.15, 10.53], [3.31, 10.16, 11.97], [4.77, 7.46, 11.97], [0.0, 5.39, 12.59], [2.69, 8.08, 12.59], [2.08, 6.01, 13.21], [0.62, 8.7, 13.21], [3.31, 8.7, 14.67], [4.77, 6.01, 14.67], [0.0, 8.08, 15.29], [2.69, 5.39, 15.29], [2.08, 7.46, 15.9], [0.62, 10.16, 15.9], [3.31, 10.16, 17.36], [4.77, 7.46, 17.36], [0.0, 5.39, 17.98], [2.69, 8.08, 17.98], [2.08, 6.01, 18.6], [0.62, 8.7, 18.6], [3.31, 8.7, 20.06], [4.77, 6.01, 20.06], [0.0, 8.08, 20.67], [2.69, 5.39, 20.67], [2.08, 7.46, 21.29], [0.62, 10.16, 21.29], [3.31, 10.16, 22.75], [4.77, 7.46, 22.75], [0.0, 5.39, 23.37], [2.69, 8.08, 23.37], [2.08, 6.01, 23.99], [0.62, 8.7, 23.99], [3.31, 8.7, 25.43], [4.8, 6.01, 25.44], [5.38, 8.07, 26.05], [2.74, 5.39, 26.06], [2.07, 7.45, 26.67], [0.59, 10.17, 26.65], [3.29, 10.06, 28.13], [4.71, 7.42, 28.15], [0.09, 5.47, 28.81], [2.69, 8.06, 28.72], [2.1, 6.17, 29.52], [0.66, 8.87, 29.16], [3.34, 15.53, 6.63], [4.74, 12.84, 6.63], [5.34, 10.84, 7.35], [2.74, 13.54, 7.35], [2.06, 11.44, 7.77], [0.63, 14.14, 7.77], [3.32, 14.1, 9.3], [4.77, 11.41, 9.3], [5.38, 13.47, 9.91], [2.7, 10.77, 9.91], [2.07, 12.84, 10.53], [0.63, 15.54, 10.53], [3.31, 15.55, 11.97], [4.77, 12.85, 11.97], [0.0, 10.78, 12.59], [2.69, 13.47, 12.59], [2.08, 11.4, 13.21], [0.62, 14.09, 13.21], [3.31, 14.09, 14.67], [4.77, 11.4, 14.67], [0.0, 13.47, 15.29], [2.69, 10.78, 15.29], [2.08, 12.85, 15.9], [0.62, 15.55, 15.9], [3.31, 15.55, 17.36], [4.77, 12.85, 17.36], [0.0, 10.78, 17.98], [2.69, 13.47, 17.98], [2.08, 11.4, 18.6], [0.62, 14.09, 18.6], [3.31, 14.09, 20.06], [4.77, 11.4, 20.06], [0.0, 13.47, 20.67], [2.69, 10.78, 20.67], [2.08, 12.85, 21.29], [0.62, 15.55, 21.29], [3.31, 15.55, 22.75], [4.77, 12.85, 22.75], [0.0, 10.78, 23.37], [2.69, 13.47, 23.37], [2.08, 11.4, 23.99], [0.62, 14.09, 23.99], [3.28, 14.09, 25.44], [4.74, 11.4, 25.42], [5.34, 13.47, 26.06], [2.64, 10.78, 26.08], [1.99, 12.85, 26.72], [0.62, 15.53, 26.67], [3.37, 15.51, 28.15], [4.56, 12.78, 28.06], [5.21, 10.82, 28.68], [2.61, 13.55, 28.81], [1.67, 11.74, 29.68], [0.59, 14.26, 29.53], [4.05, 0.45, 43.82], [1.35, 3.53, 43.82], [0.02, 14.13, 43.36], [2.7, 14.11, 43.34], [1.36, 1.04, 42.46], [4.05, 2.94, 42.46], [4.05, 0.14, 40.86], [1.36, 3.84, 40.87], [4.06, 5.29, 40.91], [1.35, 14.87, 40.9], [0.01, 1.99, 40.85], [2.7, 1.99, 40.84], [4.05, 2.94, 39.21], [1.36, 1.05, 39.21], [0.01, 6.04, 38.44], [2.71, 6.04, 38.44], [1.36, 3.59, 37.96], [4.05, 0.4, 37.95], [4.05, 4.44, 36.47], [1.36, 15.72, 36.47], [0.01, 1.99, 35.99], [2.7, 2.0, 35.98], [1.3, 5.1, 35.18], [4.11, 15.05, 35.19], [3.93, 4.21, 33.5], [1.43, 15.97, 33.64], [4.13, 1.24, 33.52], [1.14, 2.77, 33.55], [5.32, 6.03, 33.57], [2.63, 6.05, 33.53], [4.13, 15.04, 31.91], [1.23, 5.12, 31.89], [5.14, 1.9, 30.83], [2.55, 2.13, 31.3], [1.38, 15.83, 30.99], [3.93, 4.46, 30.46], [4.05, 8.53, 43.82], [1.35, 11.61, 43.82], [0.02, 6.04, 43.36], [2.7, 6.03, 43.34], [1.36, 9.12, 42.46], [4.05, 11.03, 42.46], [4.05, 8.23, 40.86], [1.36, 11.93, 40.87], [4.06, 13.37, 40.91], [1.35, 6.78, 40.9], [0.01, 10.08, 40.85], [2.7, 10.08, 40.84], [4.05, 11.02, 39.21], [1.36, 9.13, 39.21], [0.01, 14.12, 38.44], [2.71, 14.12, 38.44], [1.36, 11.67, 37.96], [4.05, 8.48, 37.95], [4.05, 12.53, 36.47], [1.36, 7.63, 36.47], [0.01, 10.08, 35.99], [2.7, 10.08, 35.98], [1.41, 13.19, 35.18], [4.0, 6.97, 35.19], [4.17, 12.29, 33.5], [1.29, 7.89, 33.64], [3.98, 9.32, 33.52], [1.57, 10.85, 33.55], [0.09, 14.13, 33.53], [2.79, 14.11, 33.57], [3.98, 6.96, 31.91], [1.48, 13.2, 31.89], [0.15, 10.22, 31.29], [2.96, 9.99, 30.83], [1.34, 7.76, 30.99], [4.17, 12.55, 30.45]], "largest_force_eV_per_A": 0.051}, "notes_on_the_results": {"warnings": ["The Fermi level has reached r²SCAN's own conduction band, whose carriers hold it back, so the barriers are less sure. The edges are read just behind the relaxed atoms."]}, "run_times": ["structure search with the learned potential PET-MAD and D3 (234 atoms): 535 s on 16 vCPUs (AMD EPYC).", "r²SCAN+rVV10 potentials and edges of a bulk crystal in our DFT code (12 atoms): 13 s on 16 vCPUs (AMD EPYC).", "HSE06 band edges of a bulk crystal in our DFT code (12 atoms): 9 s on 16 vCPUs (AMD EPYC).", "r²SCAN+rVV10 relaxation of a slab in our DFT code, 3 runs (72 to 234 atoms): 90 to 1,795 s each on 16 vCPUs (Intel Xeon).", "r²SCAN+rVV10 single point of a slab in our DFT code (234 atoms): 620 s on 60 vCPUs (Intel Xeon).", "r²SCAN+rVV10 single point of a slab in our DFT code, 2 runs (72 to 162 atoms): 39 to 425 s each on 16 vCPUs (Intel Xeon)."]}